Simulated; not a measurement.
{"reaction": "Al(C5Me5)3 → Al(C5Me5)2 + C5Me5", "what": "Loss of C5Me5 from tris(pentamethylcyclopentadienyl)aluminium as a radical, in the gas", "ligands": {"C5Me5": "pentamethylcyclopentadienyl"}, "about": "Each species is calculated as one uncharged molecule in vacuum, in its lowest form found, whatever its form in a real solid, liquid or vapour. Molecules are chosen to fill series, and some have never been made.", "series": ["Loss of C5Me5 from M(C5Me5)3 as a radical, in the gas", "Loss of X from AlX3 as a radical, in the gas"], "method": {"program": "The DFT code, in Gaussian basis sets, with all electrons and scalar relativity (X2C).", "structures": "Shapes, conformers and spins were searched with the learned potential OrbMol-v2. The lowest few of each spin were then relaxed in PBE0-D3(BJ), which also gave the harmonic vibrations. That used x2c-TZVPPall on C and H, and the energies' basis on other atoms."}, "no_result": "No intact minimum of Al(C5Me5)3 was found: in PBE0-D3(BJ) it rearranged as it relaxed, with 6 C–C bonds broken and 6 C–C bonds formed.", "run_times": ["search over shapes, conformers and spins, with the learned potential OrbMol-v2, 3 runs (25 to 76 atoms): 55 to 408 s each on 4 vCPUs (AMD EPYC).", "PBE0-D3(BJ) relaxations and vibrations, in the DFT code (76 atoms): 131 s on one H200.", "PBE0-D3(BJ) relaxations and vibrations, in the DFT code (51 atoms): 748 s on 32 vCPUs (AMD EPYC).", "single points in four functionals, with PBE0's charges and bond orders, in the DFT code (51 atoms): 288 s on 32 vCPUs (AMD EPYC).", "PBE0-D3(BJ) relaxations and vibrations, in the DFT code (25 atoms): 180 s on 8 vCPUs (AMD EPYC).", "single points in four functionals, with PBE0's charges and bond orders, in the DFT code (25 atoms): 133 s on 8 vCPUs (AMD EPYC)."]}